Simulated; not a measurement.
{"formula": "Pd2ScO4", "space_group": "I4_1/a", "property": "orbital make-up of the electronic states", "method": {"name": "r²SCAN, with Löwdin's projections of the states", "program": "our DFT code", "known_error": "In our tests on 61 crystals, our DFT code and VASP agreed within 0.05 eV on a centre and 1 point on a share nine times in ten, but another choice of orbitals often changes a share by 10 to 60% of itself, and typically moves a centre by 0.1 eV, or by 0.3 for an early metal's d and 0.7 for a metal's p."}, "notes": ["Our DFT code projects the states on free atoms' orbitals, made orthogonal by Löwdin's method, and our own script averages over energy, so counts and shares are approximate.", "A shell's centre is the mean energy of the middle 80% of its filled states, over all its element's atoms, and its marks are the means around their 10% and 90% points. Its count includes its share of the bonds, so a formally empty shell has one too.", "What a shell has below the lowest energy that is counted, as in the 2s bands of N, O and F, is left out, so its count can be short.", "Energies are from the Fermi level, and states are counted down to −12 eV. A shell may have gaps between its marks, so its centre is a mean and needn't be a level. Weight in a distant band can pull a mark far out, and the centre too.", "Densities of states are of both spins, and are converged to about 5%, except beside narrow peaks and in dips. Those at the Fermi level are averaged over about 0.1 eV, so beside a steep edge they take in its tail.", "The rest of the states lies in shells that aren't named, such as most elements' outer s, or in no orbital, as between the atoms. Most metals' empty p shells aren't projected on, so their neighbours' counts and shares take in part of that weight.", "The d shell of Sc is wide enough to take in part of the neighbours' states, so its weight in the filled states and at the Fermi level can be too high."], "values": {"filled_shells": {"Pd 4d": {"electrons_per_atom": 8.4, "centre_eV": -3.03, "lower_mark_eV": -5.9, "upper_mark_eV": -0.8}, "Sc 3d": {"electrons_per_atom": 1.1, "centre_eV": -3.53, "lower_mark_eV": -6.1, "upper_mark_eV": -1.0}, "O 2p": {"electrons_per_atom": 4.9, "centre_eV": -3.53, "lower_mark_eV": -6.1, "upper_mark_eV": -0.9}}, "states_at_the_fermi_level_per_eV_per_atom": 0.15, "mean_states_per_eV_per_atom_in_ranges_from_the_fermi_level": {"−1.5 to 0 eV": 0.89, "−0.3 to 0 eV": 0.2, "0 to 0.3 eV": 0.16, "0 to 1.5 eV": 0.095}, "shares_at_the_fermi_level_percent": {"Pd 4d": 62, "O 2p": 28, "Sc 3d": 1, "the rest": 9}, "states_at_the_fermi_level_per_eV_per_atom_of_its_element": {"Pd 4d": 0.32, "Sc 3d": 0.012, "O 2p": 0.073}}, "structure": {"origin_choice": 2, "cell": {"a": 5.573, "c": 9.781}, "sites": [["Pd", "8c", 0, 0, 0], ["Sc", "4b", 0, 0.25, 0.625], ["O", "16f", 0.1678, 0.0732, 0.8225]], "relaxed_in": "r²SCAN", "starting_structure": "a guess, made by putting other elements into another crystal's structure, and relaxing or resizing it with learned potentials"}, "ground_state": {"method": "r²SCAN", "program": "our DFT code", "energy_above_hull_meV_per_atom": 33, "magnetic_order": "none"}, "notes_on_the_results": {"notes": ["Within 1.5 eV of the Fermi level the density of states, per eV and atom and averaged over about 0.1 eV, is highest (1.35) at −1.10 eV. It stays above half of that from −2.03 to −0.33 eV, which reaches beyond those 1.5 eV. Within 1.5 eV of the Fermi level it is lowest (0.000) at +1.20 eV."]}, "run_times": {"this_property": ["Our DFT code, r²SCAN single point with density of states (14 atoms, 8×8×8 k-mesh, 14×14×14 k-mesh for the density of states): 28 s on 16 vCPUs (AMD EPYC)."]}}